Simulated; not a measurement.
{"formula": "Zr2IrPd", "space_group": "P2_1/m", "property": "plasma frequency and Fermi velocity", "method": {"name": "r²SCAN", "program": "The DFT code and BoltzTraP2 26.3.1", "known_error": "In our tests on 28 metals, its plasma frequencies missed the measured ones by 13% in the median and were mostly too high, most of all in the magnets Fe and FeSn, at 1.7 and 2.6 times the measured."}, "notes": ["BoltzTraP2 interpolated the bands from 2860 irreducible k-points. The sums over the Fermi surface are at 300 K, without spin–orbit coupling. The plasma frequency is Drude's, unscreened. All electrons are taken to have one mean free path λ, which isn't calculated. Correlations that make electrons heavier are left out."], "structure": {"cell": {"a": 5.459, "b": 4.34, "c": 6.687, "beta": 109.41}, "sites": [["Zr", "2e", 0.2096, 0.25, 0.4304], ["Zr", "2e", 0.229, 0.25, 0.9225], ["Ir", "2e", 0.678, 0.25, 0.2958], ["Pd", "2e", 0.6898, 0.25, 0.7962]], "relaxed_in": "r²SCAN", "starting_structure": "a guess, made by putting other elements into another crystal's structure, and relaxing or resizing it with learned potentials"}, "values": {"plasma_frequency_eV": 3.85, "rms_fermi_velocity_1e5_m_per_s": 3.88, "resistivity_times_mean_free_path_1e-16_ohm_m2": 13.9, "lowest_plasma_frequency_eV": 3.31, "highest_plasma_frequency_eV": 4.36, "resistivity_times_mean_free_path_along_best_axis_1e-16_ohm_m2": 11.5, "resistivity_times_mean_free_path_along_worst_axis_1e-16_ohm_m2": 17.8}, "ground_state": {"method": "r²SCAN", "program": "dft", "energy_above_hull_meV_per_atom": 0, "magnetic_order": "none"}, "notes_on_the_results": {"notes": ["The plasma frequency is 4.36 eV at 5° from c, 3.82 along b and 3.31 at 5° from the normal to the bc plane, with a root mean square of 3.85. On their own k-mesh, these sums have 0.71 states per eV and atom at the Fermi level.", "The resistivity times λ is 11.5 × 10⁻¹⁶ Ω m² at 2° from c, 13.7 along b and 17.8 at 2° from the normal to the bc plane, with a harmonic mean of 13.9."]}, "run_times": {"this_property": ["r²SCAN single point with band energies, 9 runs (8 atoms, 294 k-points): from 11 s (bands at 144 k-points) to 23 s (bands at 953 k-points) on 16 vCPUs (AMD EPYC), summing to 2.7 min.", "BoltzTraP2, band interpolation and Boltzmann transport, 4 runs (8 atoms, 5 bands): from 4 s (144 irreducible k-points) to 47 s (2,860 irreducible k-points) on 4 vCPUs (AMD EPYC), summing to 64 s.", "Together these used 47 vCPU-minutes."]}}